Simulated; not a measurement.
{"material": "P-3m1 TiSe₂(0001) on Fm-3m PbF₂(111)", "family": "metals on semiconductors and insulators", "design": {"substrate": "PbF2", "film": "TiSe2", "fit": 1}, "method": "One abrupt interface between two stoichiometric slabs in vacuum, at 0 K, with the film strained to the substrate. Indices are on the axes of each space group's standard setting. Each crystal was relaxed beforehand in r²SCAN+rVV10 in VASP. The learned potential PET-MAD ranked its faces and endings, and with D3 chose the arrangement, and but for magnetic metals and some other magnets set the film's thinning and inner displacements and each slab's far face, which DFT holds as they are. r²SCAN+rVV10 in our DFT code (PAW, 480 eV, dipole correction) relaxed up to 6 Å on each side of the interface, and the same atoms of each slab alone, for up to three pairs of endings. The values are those of the pair with the highest work of separation less the cost of its two cuts, which is the potential's less what the bare slabs gain in DFT. Band edges are those of the unstrained bulk crystals in HSE06, plus any spin–orbit shift, lined up by the atoms' potentials in each slab's middle, and followed to the interface along any field there. The spin–orbit shifts of PbF₂ are HSE06's own, on that build. They're how far the whole zone's edges move, against the mean potential, when the coupling is turned on.", "check_against_measurements": {"summary": "The barriers were compared with published measurements on 249 pairs, whatever face was measured and with a pair's two barriers related by its measured gap, and were 0.45 eV off for electrons and 0.53 for holes (root mean square), with the largest misses on wide gaps. Their differences between two substrates under one metal beat predicting none, though for electrons only narrowly without the gaps of over 5 eV, but those between two metals on one substrate didn't: they were 0.44 eV off against 0.38, though 70% of those measured at 0.2 eV or more had the right sign. The works were compared with those of 62 pairs, mostly from liquid drops on ceramics or glass and then raised by 28% (the median by which the solid metals' calculated surface energies exceed their liquids' measured surface tensions), and were 0.76 J/m² too high on average, most of all on nitrides, SiC and diamond, and their differences were worse than predicting none (1.04 against 0.54 J/m²). The dipole is unchecked. Where two metals' barriers were calculated to differ by 0.65 eV or more, the measured difference was typically a third of that, so a ranking of metals is the calculation's, and may not hold in real contacts. The 25 electron barriers that were calculated at 0.6 eV or less, with 1.5 eV or more for holes, were 0.5 eV too low on average. About a fifth of the library was added after this comparison: most of its magnets, ordered alloys and semimetals, every crystal of over 24 atoms, and those with Pr, Nd or a noble gas. Eleven electron barriers with those metals, seven of them Cr's, were then 0.77 eV off, or 0.43 without Cr on BN, which was 2.2 eV too low. Three more were stopped unfinished.", "properties": {"electron barrier": {"bar": "missed, with an error in a change of substrate of 0.63 eV, against a bar of 0.40 and 1.31 for predicting no change", "least_change_taken_as_resolved": "0.65 eV"}, "hole barrier": {"bar": "missed, with an error in a change of substrate of 0.80 eV, against a bar of 0.40 and 1.71 for predicting no change", "least_change_taken_as_resolved": "0.8 eV"}}, "failed": {"a barrier's change between two metals on one substrate": "an error of 0.44 eV, against a bar of 0.40 and 0.38 for predicting no change", "work of separation": "an error in a change of 1.04 J/m², against a bar of 0.45 and 0.54 for predicting no change"}}, "known_limit": "Against measurements of liquid metals on crystals with a gap, this method's works of separation did worse than predicting no change. They are those of ideal, clean faces, and can be many times the measured ones, above all on diamond, SiC and nitrides. Our DFT code often warns that a k-mesh, which is shifted off Γ, lacks the crystal's symmetry. For 107 bulk crystals with that warning, the HSE06 gaps were within 0.1 eV of VASP's. Its effect on the slabs is untested.", "warnings": ["Nothing tests how far the two crystals would react in time, or whether this interface could be grown. Other faces, endings or oxygen contents can give very different values."], "caution": "Some of these results are doubtful; see the notes after them.", "substrate": {"formula": "PbF2", "space_group": "Fm-3m", "lattice_lengths_A": [5.894, 5.894, 5.894], "face": "(111)", "cells_in_the_ending": 1, "outer_planes_before_relaxing": "F, Pb at 0.9 Å, F at 1.7 Å", "on_the_relaxed_bare_face": "each element's outermost atom lies at a depth of 0.0 Å for F and 0.6 Å for Pb", "hse06_gap_eV": 5.32, "r2scan_rvv10_gap_without_spin_orbit_coupling_eV": 4.88, "spin_orbit_coupling_included": true, "bare_ionisation_energy_eV": 7.55, "bare_electron_affinity_eV": 2.22}, "film": {"formula": "TiSe2", "space_group": "P-3m1", "lattice_lengths_A": [3.546, 3.546, 6.074], "face": "(0001)", "cells_in_the_ending": 1, "outer_planes_before_relaxing": "Se, Ti at 1.5 Å", "on_the_relaxed_bare_face": "each element's outermost atom lies at a depth of 0.0 Å for Se and 1.5 Å for Ti", "note": "The lattice lengths are the unstrained crystal's, and the bare levels the strained film's.", "bare_work_function_eV": 5.57}, "fit": "4 cells of TiSe₂(0001) on 3 of PbF₂(111), with [2-1-10] along [1-21], in 45.1 Å² and 78 atoms; the film is strained by +1.8% and +1.8% in the plane and −0.8% along its normal", "values": {"electron_barrier_eV": 3.47, "hole_barrier_eV": 1.85, "work_of_separation_J_per_m2": 0.28, "shortest_distance_across_A": 3.03, "interface_dipole_eV": -0.13}, "standard_errors": {}, "definitions": {"electron_barrier_eV": "The substrate's conduction edge less the Fermi level.", "hole_barrier_eV": "The Fermi level less the substrate's valence edge.", "work_of_separation_J_per_m2": "The energy to part the interface into two relaxed slabs, with the film still strained.", "shortest_distance_across_A": "The shortest distance between an atom of the substrate and one of the film.", "interface_dipole_eV": "How far joining raises the film's levels against the substrate's, from where a common vacuum level puts them."}, "search": ["the learned potential PET-MAD, with D3's dispersion, relaxed 32 placings, and has a work of separation of 0.31 J/m² for this one", "PbF₂ ends, before relaxing and in one cell of its face, in F, Pb at 0.9 Å, F at 1.7 Å", "TiSe₂ ends, before relaxing and in one cell of its face, in Se, Ti at 1.5 Å"], "other_endings": [], "bonding": "shortest distance across 3.03 Å (Se–F, the film's atom first); contacts within 1.17 times their covalent radii and 0.7 Å of both atoms' shortest: none", "structure": {"cell_A": [[0.0, 7.218, 0.0], [-6.251, -3.609, 0.0], [0.0, 0.0, 43.2]], "symbols": "F Pb F F Pb F F Pb F F Pb F F Pb F F Pb F F Pb F F Pb F F Pb F F Pb F F Pb F F Pb F F Pb F F Pb F F Pb F F Pb F F Pb F F Pb F Se Ti Se Se Ti Se Se Ti Se Se Ti Se Se Ti Se Se Ti Se Se Ti Se Se Ti Se", "substrate_atoms": 54, "positions_from_the_learned_potential_A": [[-4.17, 0.01, 6.58], [-2.09, 1.21, 7.24], [-4.17, 2.41, 8.17], [-2.08, 1.21, 9.7], [-4.17, 2.41, 10.63], [-4.17, 0.0, 11.5], [-4.17, 2.41, 13.2], [-4.17, 0.0, 14.05], [-2.08, 1.2, 14.9], [-4.17, 0.0, 16.6], [-2.08, 1.2, 17.45], [-4.17, 2.41, 18.3], [-2.08, 1.2, 20.0], [-4.17, 2.4, 20.89], [-4.16, 0.01, 21.8], [-4.21, 2.44, 23.33], [-4.19, -0.01, 24.27], [-2.08, 1.2, 24.67], [-0.0, 0.01, 6.58], [-4.17, -2.4, 7.24], [-0.0, 2.41, 8.17], [-4.17, -2.4, 9.7], [-0.0, 2.41, 10.63], [-0.0, 0.0, 11.5], [-6.25, -1.2, 13.2], [-0.0, 0.0, 14.05], [-4.17, -2.41, 14.9], [-0.0, 0.0, 16.6], [-4.17, -2.41, 17.45], [-6.25, -1.2, 18.3], [-4.17, -2.41, 20.0], [-0.01, 2.41, 20.89], [-0.02, 0.01, 21.79], [-6.2, -1.18, 23.33], [-6.24, 3.6, 24.27], [-4.18, -2.4, 24.95], [-2.08, 3.62, 6.58], [-0.01, 4.82, 7.24], [-2.08, -1.2, 8.17], [-6.25, 1.21, 9.7], [-2.09, -1.2, 10.63], [-2.08, 3.61, 11.5], [-2.08, -1.2, 13.2], [-2.08, 3.61, 14.05], [-0.0, 4.81, 14.9], [-2.08, 3.61, 16.6], [0.0, 4.81, 17.45], [-2.08, -1.2, 18.3], [0.0, 4.81, 20.0], [-2.09, -1.2, 20.89], [-2.09, 3.59, 21.79], [-2.1, 5.96, 23.33], [-2.1, 3.64, 24.27], [-0.01, 4.82, 24.91], [-1.17, -0.54, 36.62], [-3.26, -0.55, 35.13], [-2.21, 1.27, 33.63], [-1.18, -0.54, 30.69], [-3.26, -0.56, 29.2], [-2.22, 1.27, 27.72], [-1.17, 3.07, 36.62], [-3.26, 3.06, 35.13], [-2.21, 4.88, 33.63], [-1.18, 3.08, 30.69], [-3.24, 3.05, 29.2], [-2.22, 4.88, 27.7], [-4.3, -2.34, 36.62], [-0.13, 1.26, 35.13], [-5.34, -0.54, 33.63], [-4.31, -2.34, 30.69], [-0.12, 1.24, 29.2], [-5.35, -0.54, 27.7], [-4.3, 1.27, 36.62], [-0.13, 4.87, 35.13], [-5.34, 3.07, 33.63], [-4.31, 1.27, 30.69], [-0.12, 4.85, 29.2], [-5.35, 3.07, 27.7]], "relaxed_positions_A": [[-4.17, 0.01, 6.58], [-2.09, 1.21, 7.24], [-4.17, 2.41, 8.17], [-2.08, 1.21, 9.7], [-4.17, 2.41, 10.63], [-4.17, 0.0, 11.5], [-4.17, 2.41, 13.2], [-4.17, 0.0, 14.05], [-2.08, 1.2, 14.9], [-4.17, 0.0, 16.6], [-2.08, 1.2, 17.45], [-4.17, 2.41, 18.3], [-2.08, 1.2, 20.0], [-4.17, 2.41, 20.86], [-4.16, 0.01, 21.76], [-4.2, 2.44, 23.31], [-4.18, -0.01, 24.2], [-2.08, 1.2, 24.66], [-0.0, 0.01, 6.58], [-4.17, -2.4, 7.24], [-0.0, 2.41, 8.17], [-4.17, -2.4, 9.7], [-0.0, 2.41, 10.63], [0.0, 0.0, 11.5], [-6.25, -1.2, 13.2], [0.0, 0.0, 14.05], [-4.17, -2.41, 14.9], [0.0, 0.0, 16.6], [-4.17, -2.41, 17.45], [-6.25, -1.2, 18.3], [-4.17, -2.41, 20.0], [-0.0, 2.41, 20.86], [-0.01, 0.01, 21.76], [-6.21, -1.18, 23.3], [-6.24, 3.6, 24.2], [-4.18, -2.4, 24.88], [-2.08, 3.62, 6.58], [-0.01, 4.82, 7.24], [-2.08, -1.2, 8.17], [-6.25, 1.21, 9.7], [-2.09, -1.2, 10.63], [-2.08, 3.61, 11.5], [-2.08, -1.2, 13.2], [-2.08, 3.61, 14.05], [0.0, 4.81, 14.9], [-2.08, 3.61, 16.6], [0.0, 4.81, 17.45], [-2.08, -1.2, 18.3], [0.0, 4.81, 20.0], [-2.09, -1.2, 20.86], [-2.08, 3.6, 21.77], [-2.1, 5.96, 23.3], [-2.09, 3.63, 24.2], [-0.0, 4.82, 24.85], [-1.17, -0.54, 36.7], [-3.26, -0.55, 35.21], [-2.21, 1.26, 33.71], [-1.16, -0.55, 30.65], [-3.28, -0.53, 29.16], [-2.21, 1.26, 27.69], [-1.17, 3.07, 36.7], [-3.26, 3.06, 35.21], [-2.21, 4.87, 33.71], [-1.17, 3.07, 30.65], [-3.23, 3.08, 29.16], [-2.21, 4.87, 27.66], [-4.3, -2.35, 36.7], [-0.13, 1.25, 35.21], [-5.34, -0.54, 33.71], [-4.29, -2.35, 30.66], [-0.12, 1.24, 29.16], [-5.33, -0.55, 27.66], [-4.3, 1.26, 36.7], [-0.13, 4.86, 35.21], [-5.34, 3.07, 33.71], [-4.29, 1.26, 30.65], [-0.13, 4.88, 29.17], [-5.34, 3.06, 27.66]], "largest_force_eV_per_A": 0.049}, "notes_on_the_results": {"warnings": ["TiSe₂ has few states at its Fermi level, which its faces, strain or doping can therefore move, and it's calculated without spin–orbit coupling.", "The comparison with measurements had no search of the whole zone, and took every spin–orbit shift from r²SCAN, so it doesn't test how the edges of PbF₂ are found here."]}, "run_times": ["structure search with the learned potential PET-MAD and D3 (78 atoms): 196 s on 16 vCPUs (AMD EPYC).", "r²SCAN+rVV10 potentials and edges of a bulk crystal in our DFT code (3 atoms): 5 s on 16 vCPUs (AMD EPYC).", "HSE06 band edges of a bulk crystal in our DFT code (3 atoms): 6 s on 16 vCPUs (AMD EPYC).", "r²SCAN+rVV10 relaxation of a slab in our DFT code, 3 runs (24 to 78 atoms): 91 to 388 s each on 16 vCPUs (Intel Xeon).", "r²SCAN+rVV10 single point of a slab in our DFT code (78 atoms): 215 s on 60 vCPUs (Intel Xeon).", "r²SCAN+rVV10 single point of a slab in our DFT code, 2 runs (24 to 54 atoms): 144 to 161 s each on 16 vCPUs (Intel Xeon).", "HSE06 band edges of PbF₂, at listed points and over the zone, in our DFT code (3 atoms): 8 s on 16 vCPUs (AMD EPYC).", "HSE06 band edges of PbF₂ over the zone, without and with spin–orbit coupling, each started from r²SCAN, in our DFT code (3 atoms): 28 s on 16 vCPUs (Intel Xeon)."]}